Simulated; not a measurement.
{"material": "I4₁/amd Sn(100) on Cmce BaSiN₂(010)", "family": "metals on semiconductors and insulators", "design": {"substrate": "BaSiN2", "film": "Sn", "fit": 1}, "method": "One abrupt interface between two stoichiometric slabs in vacuum, at 0 K, with the film strained to the substrate. Indices are on the axes of each space group's standard setting. Each crystal was relaxed beforehand in r²SCAN+rVV10 in VASP. The learned potential PET-MAD ranked its faces and endings, and with D3 chose the arrangement, and but for magnetic metals and some other magnets set the film's thinning and inner displacements and each slab's far face, which DFT holds as they are. r²SCAN+rVV10 in our DFT code (PAW, 480 eV, dipole correction) relaxed up to 6 Å on each side of the interface, and the same atoms of each slab alone, for up to three pairs of endings. The values are those of the pair with the highest work of separation less the cost of its two cuts, which is the potential's less what the bare slabs gain in DFT. Band edges are those of the unstrained bulk crystals in HSE06, plus any spin–orbit shift from r²SCAN in VASP, lined up by the atoms' potentials in each slab's middle, and followed to the interface along any field there.", "check_against_measurements": {"summary": "The barriers were compared with published measurements on 249 pairs, whatever face was measured and with a pair's two barriers related by its measured gap, and were 0.45 eV off for electrons and 0.53 for holes (root mean square), with the largest misses on wide gaps. Their differences between two substrates under one metal beat predicting none, though for electrons only narrowly without the gaps of over 5 eV, but those between two metals on one substrate didn't: they were 0.44 eV off against 0.38, though 70% of those measured at 0.2 eV or more had the right sign. The works were compared with those of 62 pairs, mostly from liquid drops on ceramics or glass and then raised by 28% (the median by which the solid metals' calculated surface energies exceed their liquids' measured surface tensions), and were 0.76 J/m² too high on average, most of all on nitrides, SiC and diamond, and their differences were worse than predicting none (1.04 against 0.54 J/m²). The dipole is unchecked. Where two metals' barriers were calculated to differ by 0.65 eV or more, the measured difference was typically a third of that, so a ranking of metals is the calculation's, and may not hold in real contacts. The 25 electron barriers that were calculated at 0.6 eV or less, with 1.5 eV or more for holes, were 0.5 eV too low on average. About a fifth of the library was added after this comparison: most of its magnets, ordered alloys and semimetals, every crystal of over 24 atoms, and those with Pr, Nd or a noble gas. Eleven electron barriers with those metals, seven of them Cr's, were then 0.77 eV off, or 0.43 without Cr on BN, which was 2.2 eV too low. Three more were stopped unfinished.", "properties": {"electron barrier": {"bar": "missed, with an error in a change of substrate of 0.63 eV, against a bar of 0.40 and 1.31 for predicting no change", "least_change_taken_as_resolved": "0.65 eV"}, "hole barrier": {"bar": "missed, with an error in a change of substrate of 0.80 eV, against a bar of 0.40 and 1.71 for predicting no change", "least_change_taken_as_resolved": "0.8 eV"}}, "failed": {"a barrier's change between two metals on one substrate": "an error of 0.44 eV, against a bar of 0.40 and 0.38 for predicting no change", "work of separation": "an error in a change of 1.04 J/m², against a bar of 0.45 and 0.54 for predicting no change"}}, "known_limit": "Against measurements of liquid metals on crystals with a gap, this method's works of separation did worse than predicting no change. They are those of ideal, clean faces, and can be many times the measured ones, above all on diamond, SiC and nitrides. Our DFT code often warns that a k-mesh, which is shifted off Γ, lacks the crystal's symmetry. For 107 bulk crystals with that warning, the HSE06 gaps were within 0.1 eV of VASP's. Its effect on the slabs is untested.", "warnings": ["Nothing tests how far the two crystals would react in time, or whether this interface could be grown. Other faces, endings or oxygen contents can give very different values."], "caution": "Some of these results are doubtful; see the notes after them.", "substrate": {"formula": "BaSiN2", "space_group": "Cmce", "lattice_lengths_A": [5.599, 11.371, 7.574], "face": "(010)", "cells_in_the_ending": 1, "outer_planes_before_relaxing": "Ba₂, N₄ at 0.7 Å, Si₂ at 1.3 Å, Si₂ at 2.4 Å", "on_the_relaxed_bare_face": "each element's outermost atom lies at a depth of 0.0 Å for Ba, 0.6 Å for N and 1.2 Å for Si", "hse06_gap_eV": 4.14, "r2scan_rvv10_gap_without_spin_orbit_coupling_eV": 3.4, "spin_orbit_coupling_included": true, "bare_ionisation_energy_eV": 2.33, "bare_electron_affinity_eV": -1.81}, "film": {"formula": "Sn", "space_group": "I4_1/amd", "lattice_lengths_A": [5.836, 5.836, 3.185], "face": "(100)", "cells_in_the_ending": 1, "outer_planes_before_relaxing": "Sn₂, Sn₂ at 2.9 Å", "note": "The lattice lengths are the unstrained crystal's, and the bare levels the strained film's.", "bare_work_function_eV": 4.05}, "fit": "5 cells of Sn(100) on 2 of BaSiN₂(010), with [010] along [100], in 84.8 Å² and 168 atoms; the film is strained by −4.1% and −4.9% in the plane and +2.9% along its normal", "values": {"electron_barrier_eV": 3.67, "hole_barrier_eV": 0.47, "work_of_separation_J_per_m2": 0.58, "shortest_distance_across_A": 3.61, "interface_dipole_eV": 2.18}, "standard_errors": {"electron_barrier_eV": 0.2, "hole_barrier_eV": 0.2, "interface_dipole_eV": 0.2}, "definitions": {"electron_barrier_eV": "The substrate's conduction edge less the Fermi level.", "hole_barrier_eV": "The Fermi level less the substrate's valence edge.", "work_of_separation_J_per_m2": "The energy to part the interface into two relaxed slabs, with the film still strained.", "shortest_distance_across_A": "The shortest distance between an atom of the substrate and one of the film.", "interface_dipole_eV": "How far joining raises the film's levels against the substrate's, from where a common vacuum level puts them.", "standard_errors": "Rough allowances for tied endings, a field in a slab, charge in r²SCAN's bands or a semimetal's gap on the k-mesh. They aren't statistical, and leave out the method's own error."}, "search": ["the learned potential PET-MAD, with D3's dispersion, relaxed 32 placings, and has a work of separation of 0.54 J/m² for this one", "BaSiN₂ ends, before relaxing and in one cell of its face, in Ba₂, N₄ at 0.7 Å, Si₂ at 1.3 Å, Si₂ at 2.4 Å", "Sn ends, before relaxing and in one cell of its face, in Sn₂, Sn₂ at 2.9 Å"], "other_endings": [], "bonding": "shortest distance across 3.61 Å (Sn–N, the film's atom first); contacts within 1.17 times their covalent radii and 0.7 Å of both atoms' shortest: Sn–Ba 14.1 per nm² at 3.73–3.93 Å", "structure": {"cell_A": [[5.599, 0.0, 0.0], [0.0, 15.148, 0.0], [0.0, 0.0, 48.0]], "symbols": "Ba Ba N N N N Si Si Si Si N N N N Ba Ba Ba Ba N N N N Si Si Si Si N N N N Ba Ba Ba Ba N N N N Si Si Si Si N N N N Ba Ba Ba Ba N N N N Si Si Si Si N N N N Ba Ba Ba Ba N N N N Si Si Si Si N N N N Ba Ba Ba Ba N N N N Si Si Si Si N N N N Ba Ba Ba Ba N N N N Si Si Si Si N N N N Ba Ba Ba Ba N N N N Si Si Si Si N N N N Ba Ba Sn Sn Sn Sn Sn Sn Sn Sn Sn Sn Sn Sn Sn Sn Sn Sn Sn Sn Sn Sn Sn Sn Sn Sn Sn Sn Sn Sn Sn Sn Sn Sn Sn Sn Sn Sn Sn Sn Sn Sn", "substrate_atoms": 128, "positions_from_the_learned_potential_A": [[2.8, 0.37, 7.36], [0.0, 3.43, 7.35], [2.8, 3.13, 8.07], [5.6, 0.67, 8.06], [1.4, 5.69, 8.15], [4.2, 5.69, 8.15], [2.8, 4.82, 8.63], [0.0, 6.56, 8.63], [2.8, 2.72, 9.79], [0.0, 1.09, 9.79], [4.2, 1.9, 10.36], [1.4, 1.9, 10.35], [2.8, 4.39, 10.36], [0.0, 6.99, 10.36], [2.8, 7.06, 11.08], [0.0, 4.32, 11.09], [0.0, 0.49, 13.03], [2.8, 3.3, 13.03], [0.0, 3.18, 13.75], [2.8, 0.61, 13.75], [4.2, 5.68, 13.8], [1.4, 5.68, 13.8], [0.0, 4.85, 14.34], [2.8, 6.51, 14.34], [5.6, 2.72, 15.46], [2.8, 1.06, 15.46], [1.4, 1.89, 16.01], [4.2, 1.89, 16.01], [0.0, 4.4, 16.06], [2.8, 6.96, 16.06], [5.6, 7.08, 16.77], [2.8, 4.28, 16.77], [2.8, 0.49, 18.72], [0.0, 3.3, 18.72], [2.8, 3.18, 19.43], [0.0, 0.61, 19.43], [1.4, 5.68, 19.48], [4.2, 5.68, 19.48], [2.8, 4.85, 20.03], [0.0, 6.51, 20.03], [2.8, 2.72, 21.15], [5.6, 1.06, 21.15], [4.2, 1.89, 21.69], [1.4, 1.89, 21.69], [2.8, 4.4, 21.74], [0.0, 6.96, 21.74], [2.8, 7.08, 22.46], [5.6, 4.28, 22.46], [5.6, 0.53, 24.45], [2.8, 3.26, 24.45], [0.0, 3.2, 25.1], [2.79, 0.59, 25.1], [4.2, 5.68, 25.08], [1.4, 5.68, 25.08], [0.0, 4.88, 25.68], [2.8, 6.48, 25.68], [5.6, 2.77, 26.85], [2.8, 1.02, 26.85], [1.4, 1.89, 27.3], [4.2, 1.9, 27.29], [0.0, 4.46, 27.39], [2.8, 6.9, 27.39], [0.0, 7.22, 28.26], [2.8, 4.15, 28.26], [2.8, 7.94, 7.36], [0.0, 11.01, 7.35], [2.8, 10.71, 8.07], [5.6, 8.24, 8.06], [1.4, 13.26, 8.15], [4.2, 13.26, 8.15], [2.8, 12.39, 8.63], [0.0, 14.13, 8.63], [2.8, 10.29, 9.79], [0.0, 8.66, 9.79], [4.2, 9.47, 10.36], [1.4, 9.48, 10.35], [2.8, 11.97, 10.36], [0.0, 14.56, 10.36], [2.8, 14.63, 11.08], [0.0, 11.89, 11.09], [0.0, 8.07, 13.03], [2.8, 10.87, 13.03], [0.0, 10.75, 13.75], [2.8, 8.19, 13.75], [4.2, 13.25, 13.8], [1.4, 13.25, 13.8], [0.0, 12.42, 14.34], [2.8, 14.09, 14.34], [5.6, 10.3, 15.46], [2.8, 8.64, 15.46], [1.4, 9.47, 16.01], [4.2, 9.47, 16.01], [0.0, 11.97, 16.06], [2.8, 14.54, 16.06], [5.6, 14.66, 16.77], [2.8, 11.85, 16.77], [2.8, 8.07, 18.72], [0.0, 10.87, 18.72], [2.8, 10.75, 19.43], [0.0, 8.19, 19.43], [1.4, 13.25, 19.48], [4.2, 13.25, 19.48], [2.8, 12.42, 20.03], [0.0, 14.09, 20.03], [2.8, 10.3, 21.15], [5.6, 8.64, 21.15], [4.2, 9.47, 21.69], [1.4, 9.47, 21.69], [2.8, 11.97, 21.74], [0.0, 14.54, 21.74], [2.8, 14.66, 22.46], [5.6, 11.85, 22.46], [5.6, 8.1, 24.45], [2.8, 10.84, 24.45], [5.59, 10.78, 25.1], [2.8, 8.16, 25.1], [4.2, 13.26, 25.08], [1.4, 13.26, 25.08], [5.6, 12.46, 25.68], [2.8, 14.06, 25.68], [5.6, 10.35, 26.85], [2.8, 8.59, 26.85], [1.4, 9.47, 27.29], [4.2, 9.47, 27.3], [0.0, 12.04, 27.39], [2.8, 14.48, 27.39], [5.59, 14.79, 28.26], [2.79, 11.72, 28.26], [1.37, 2.1, 40.64], [4.18, 0.21, 40.65], [4.18, 0.51, 37.66], [1.38, 1.79, 37.65], [1.37, 1.99, 34.62], [4.19, 0.31, 34.65], [4.17, 0.51, 31.71], [1.38, 1.81, 31.6], [1.37, 5.13, 40.64], [4.18, 3.24, 40.65], [4.18, 3.54, 37.66], [1.38, 4.82, 37.65], [1.36, 5.02, 34.63], [4.16, 3.34, 34.67], [4.17, 3.52, 31.73], [1.33, 4.84, 31.66], [1.37, 8.15, 40.64], [4.18, 6.27, 40.65], [4.18, 6.57, 37.66], [1.38, 7.85, 37.65], [1.37, 8.05, 34.67], [4.16, 6.37, 34.63], [4.13, 6.54, 31.66], [1.37, 7.86, 31.73], [1.37, 11.18, 40.64], [4.18, 9.3, 40.65], [4.18, 9.6, 37.66], [1.38, 10.88, 37.65], [1.39, 11.08, 34.65], [4.17, 9.4, 34.63], [4.18, 9.57, 31.62], [1.37, 10.87, 31.7], [1.37, 14.21, 40.64], [4.18, 12.33, 40.65], [4.18, 12.63, 37.66], [1.38, 13.91, 37.65], [1.39, 14.11, 34.64], [4.19, 12.43, 34.64], [4.22, 12.62, 31.67], [1.42, 13.91, 31.67]], "relaxed_positions_A": [[2.8, 0.37, 7.36], [0.0, 3.43, 7.35], [2.8, 3.13, 8.07], [5.6, 0.67, 8.06], [1.4, 5.69, 8.15], [4.2, 5.69, 8.15], [2.8, 4.82, 8.63], [0.0, 6.56, 8.63], [2.8, 2.72, 9.79], [0.0, 1.09, 9.79], [4.2, 1.9, 10.36], [1.4, 1.9, 10.35], [2.8, 4.39, 10.36], [0.0, 6.99, 10.36], [2.8, 7.06, 11.08], [0.0, 4.32, 11.09], [0.0, 0.49, 13.03], [2.8, 3.3, 13.03], [0.0, 3.18, 13.75], [2.8, 0.61, 13.75], [4.2, 5.68, 13.8], [1.4, 5.68, 13.8], [0.0, 4.85, 14.34], [2.8, 6.51, 14.34], [5.6, 2.72, 15.46], [2.8, 1.06, 15.46], [1.4, 1.89, 16.01], [4.2, 1.89, 16.01], [0.0, 4.4, 16.06], [2.8, 6.96, 16.06], [5.6, 7.08, 16.77], [2.8, 4.28, 16.77], [2.8, 0.49, 18.72], [0.0, 3.3, 18.72], [2.8, 3.18, 19.43], [0.0, 0.61, 19.43], [1.4, 5.68, 19.48], [4.2, 5.68, 19.48], [2.8, 4.85, 20.03], [0.0, 6.51, 20.03], [2.8, 2.72, 21.15], [5.6, 1.06, 21.15], [4.2, 1.89, 21.69], [1.4, 1.89, 21.69], [2.8, 4.4, 21.74], [0.0, 6.96, 21.74], [2.8, 7.08, 22.46], [5.6, 4.28, 22.46], [5.6, 0.53, 24.42], [2.8, 3.26, 24.42], [-0.01, 3.21, 25.11], [2.79, 0.58, 25.11], [4.2, 5.68, 25.11], [1.4, 5.68, 25.11], [-0.0, 4.88, 25.7], [2.8, 6.48, 25.69], [5.58, 2.77, 26.85], [2.79, 1.01, 26.85], [1.38, 1.89, 27.27], [4.18, 1.89, 27.28], [-0.01, 4.45, 27.41], [2.8, 6.91, 27.41], [0.0, 7.2, 28.2], [2.8, 4.17, 28.19], [2.8, 7.94, 7.36], [0.0, 11.01, 7.35], [2.8, 10.71, 8.07], [5.6, 8.24, 8.06], [1.4, 13.26, 8.15], [4.2, 13.26, 8.15], [2.8, 12.39, 8.63], [0.0, 14.13, 8.63], [2.8, 10.29, 9.79], [0.0, 8.66, 9.79], [4.2, 9.47, 10.36], [1.4, 9.48, 10.35], [2.8, 11.97, 10.36], [0.0, 14.56, 10.36], [2.8, 14.63, 11.08], [0.0, 11.89, 11.09], [0.0, 8.07, 13.03], [2.8, 10.87, 13.03], [0.0, 10.75, 13.75], [2.8, 8.19, 13.75], [4.2, 13.25, 13.8], [1.4, 13.25, 13.8], [0.0, 12.42, 14.34], [2.8, 14.09, 14.34], [5.6, 10.3, 15.46], [2.8, 8.64, 15.46], [1.4, 9.47, 16.01], [4.2, 9.47, 16.01], [0.0, 11.97, 16.06], [2.8, 14.54, 16.06], [5.6, 14.66, 16.77], [2.8, 11.85, 16.77], [2.8, 8.07, 18.72], [0.0, 10.87, 18.72], [2.8, 10.75, 19.43], [0.0, 8.19, 19.43], [1.4, 13.25, 19.48], [4.2, 13.25, 19.48], [2.8, 12.42, 20.03], [0.0, 14.09, 20.03], [2.8, 10.3, 21.15], [5.6, 8.64, 21.15], [4.2, 9.47, 21.69], [1.4, 9.47, 21.69], [2.8, 11.97, 21.74], [0.0, 14.54, 21.74], [2.8, 14.66, 22.46], [5.6, 11.85, 22.46], [5.6, 8.1, 24.42], [2.8, 10.83, 24.42], [5.59, 10.78, 25.1], [2.79, 8.15, 25.11], [4.19, 13.26, 25.11], [1.39, 13.25, 25.11], [5.59, 12.45, 25.69], [2.79, 14.05, 25.69], [5.59, 10.35, 26.85], [2.79, 8.59, 26.85], [1.39, 9.47, 27.28], [4.19, 9.47, 27.27], [-0.01, 12.02, 27.4], [2.79, 14.48, 27.4], [5.56, 14.75, 28.18], [2.77, 11.75, 28.19], [1.39, 2.1, 40.56], [4.19, 0.22, 40.57], [4.19, 0.51, 37.57], [1.39, 1.8, 37.57], [1.38, 2.0, 33.9], [4.21, 0.33, 34.59], [4.22, 0.57, 31.66], [1.43, 1.74, 30.87], [1.39, 5.13, 40.56], [4.19, 3.25, 40.57], [4.19, 3.54, 37.57], [1.39, 4.83, 37.57], [1.36, 4.99, 34.59], [4.17, 3.32, 34.63], [4.15, 3.55, 31.74], [1.31, 4.77, 31.65], [1.39, 8.16, 40.56], [4.19, 6.28, 40.57], [4.19, 6.57, 37.57], [1.39, 7.86, 37.57], [1.36, 8.07, 34.64], [4.16, 6.4, 34.55], [4.1, 6.59, 31.6], [1.34, 7.83, 31.76], [1.39, 11.19, 40.56], [4.19, 9.31, 40.57], [4.19, 9.6, 37.57], [1.39, 10.89, 37.57], [1.41, 11.09, 34.59], [4.17, 9.41, 33.96], [4.21, 9.65, 30.94], [1.41, 10.83, 31.67], [1.39, 14.22, 40.56], [4.19, 12.34, 40.57], [4.19, 12.63, 37.57], [1.39, 13.92, 37.57], [1.41, 14.17, 34.59], [4.21, 12.4, 34.57], [4.3, 12.64, 31.65], [1.51, 13.91, 31.68]], "largest_force_eV_per_A": 0.067}, "notes_on_the_results": {"warnings": ["Alone, the slab of BaSiN₂ has states deep in its gap, as a face that isn't fully reconstructed does. Its bare levels, the dipole and the work may therefore be far from a real surface's, and so may the line-up where the crystals hardly bond.", "The Fermi level has reached r²SCAN's own valence band, whose carriers hold it back, so the barriers are less sure. The edges are read just behind the relaxed atoms.", "In the joined cell, through much of the slab of Sn, some distances between neighbours have changed by about 0.3 Å beyond any strain, so it may no longer have the structure that is named."]}, "run_times": ["structure search with the learned potential PET-MAD and D3 (168 atoms): 356 s on 16 vCPUs (AMD EPYC).", "r²SCAN+rVV10 potentials and edges of a bulk crystal in our DFT code (16 atoms): 5 s on 16 vCPUs (AMD EPYC).", "HSE06 band edges of a bulk crystal in our DFT code (16 atoms): 11 s on 16 vCPUs (Intel Xeon).", "r²SCAN+rVV10 relaxation of a slab in our DFT code, 3 runs (40 to 168 atoms): 59 to 1,872 s each on 16 vCPUs (AMD EPYC).", "r²SCAN+rVV10 single point of a slab in our DFT code, 3 runs (40 to 168 atoms): 61 to 372 s each on 16 vCPUs (AMD EPYC)."]}